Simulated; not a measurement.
{"formula": "BaAs2", "space_group": "P2_1/c", "property": "Bader charges", "method": {"name": "r²SCAN+rVV10, with Bader's analysis of the density", "program": "our DFT code", "known_error": "In our tests on over 100 crystals, our DFT code's and VASP's mean charges of an element differed by 0.01 e in the median, and by about 0.3 e at most, in perchlorates, where our DFT code's match a calculation with all the electrons."}, "notes": ["A Bader charge is not an oxidation state: in a salt it's usually smaller, and in an alloy it also counts how the atoms share the space.", "Our own script averages the atoms' charges, and gives any maximum of the density on a bond between two like atoms of a non-metal or metalloid to those atoms."], "caution": "The crystal's structure or ground state is in some doubt; see the notes after the results.", "values": {"mean_charges_e": {"Ba": 1.36, "As": -0.68}, "mean_basin_volumes_Å3": {"Ba": 28.1, "As": 30.7}}, "structure": {"cell": {"a": 6.603, "b": 12.655, "c": 8.099, "beta": 127.42}, "sites": [["Ba", "2a", 0, 0, 0], ["Ba", "4e", 0.2779, 0.1679, 0.6729], ["As", "4e", 0.1598, 0.7011, 0.3409], ["As", "4e", 0.3217, 0.6195, 0.9584], ["As", "4e", 0.4427, 0.5959, 0.3134]], "relaxed_in": "r²SCAN+rVV10", "starting_structure": "a guess, made by putting other elements into another crystal's structure, and relaxing or resizing it with learned potentials"}, "ground_state": {"method": "r²SCAN+rVV10", "program": "our DFT code", "energy_above_hull_meV_per_atom": 1, "magnetic_order": "none"}, "notes_on_the_results": {"notes": ["The remaining notes are on the crystal's structure and ground state.", "At its size, the gap in r²SCAN+rVV10 is typically 20 to 40% too narrow, by our tests, and can be under half the real one."]}, "run_times": {"this_property": ["Our DFT code, r²SCAN+rVV10 single point with Bader charges (18 atoms, 80 k-points): 23 s on 16 vCPUs (AMD EPYC)."]}}